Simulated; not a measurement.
{"formula": "BaSrBi2O6", "space_group": "P2_1", "property": "band gap", "method": {"name": "HSE06, without phonons or spin–orbit coupling, but for the values that name the coupling", "program": "dft", "known_error": "In our tests on 150 semiconductors to which it gave 1 to 4 eV, HSE06 missed the measured gap by 0.3 eV on average, and was up to about 1 eV too narrow in ionic ones."}, "notes": ["HSE06's band edges were sought on its k-mesh, at points where the ground state's bands lie at or near their edges, and where its own levels pointed to a narrower gap. So a place that symmetry doesn't fix is usually taken from those bands, and is only rough.", "The change that spin–orbit coupling makes to the gap is from HSE06 made self-consistent with it.", "In our tests on 16 gaps under 4 eV, HSE06 with the coupling was 0.2 eV narrower than measured on average, and it can be 1 eV narrower in an ionic crystal.", "Coordinates of k are in the reciprocal axes of the conventional cell."], "structure": {"cell": {"a": 6.044, "b": 6.135, "c": 8.67, "beta": 90.56}, "sites": [["Ba", "2a", 0.2417, 0, 0.0014], ["Sr", "2a", 0.2616, 0.9242, 0.5], ["Bi", "2a", 0.2472, 0.4691, 0.2604], ["Bi", "2a", 0.2482, 0.4681, 0.7407], ["O", "2a", 0.0378, 0.7737, 0.7784], ["O", "2a", 0.0523, 0.7549, 0.2186], ["O", "2a", 0.1491, 0.5071, 0.4962], ["O", "2a", 0.3175, 0.4534, 0.0224], ["O", "2a", 0.4436, 0.193, 0.3128], ["O", "2a", 0.4763, 0.1717, 0.6884]], "relaxed_in": "r²SCAN", "starting_structure": "a guess, made by putting other elements into another crystal's structure, and relaxing or resizing it with learned potentials"}, "values": {"band_gap_eV": 1.17, "gap_type": "indirect", "valence_top_at": "zone-boundary point k = (0.5, 0.5, −0.5)", "conduction_bottom_at": "near k = (0.47, 0.02, −0.47)", "least_direct_gap_eV": 1.99, "least_direct_gap_at": "near k = (0.43, 0.02, −0.37)", "band_gap_with_spin_orbit_eV": 1.02, "least_direct_gap_with_spin_orbit_eV": 1.85}, "ground_state": {"method": "r²SCAN", "program": "dft", "energy_above_hull_meV_per_atom": 4, "band_gap_eV": 0.72, "band_gap_with_spin_orbit_eV": 0.59, "magnetic_order": "none"}, "run_times": {"this_property": ["HSE06 single point with band energies, 3 runs (20 atoms): from 43 s (12 k-points, bands at 5 k-points) to 1.9 min (60 k-points, bands at 8 k-points) on 16 vCPUs (AMD EPYC), summing to 4.0 min.", "HSE06+SOC single point with band energies (20 atoms, 12 k-points, bands at 5 k-points): 3.1 min on 32 vCPUs (AMD EPYC).", "Together these used 2.7 vCPU-hours."]}}